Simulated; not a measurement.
{"material": "Fm-3m Xe(110) on P6₃mc BeO(11-20)", "family": "junctions of semiconductors and insulators", "design": {"substrate": "BeO", "film": "Xe", "fit": 1}, "method": "One abrupt interface between two stoichiometric slabs in vacuum, at 0 K, with the film strained to the substrate. Indices are on the axes of each space group's standard setting. Each crystal was relaxed beforehand in r²SCAN+rVV10 in VASP. The learned potential PET-MAD ranked its faces and endings, and with D3 chose the arrangement, and but for magnetic metals and some other magnets set the film's thinning and inner displacements and each slab's far face, which DFT holds as they are. r²SCAN+rVV10 in our DFT code (PAW, 480 eV, dipole correction) relaxed up to 6 Å on each side of the interface, and the same atoms of each slab alone, for up to three pairs of endings. The values are those of the pair with the highest work of separation less the cost of its two cuts, which is the potential's less what the bare slabs gain in DFT. Band edges are those of the unstrained bulk crystals in HSE06, plus any spin–orbit shift from r²SCAN in VASP, lined up by the atoms' potentials in each slab's middle, and followed to the interface along any field there.", "check_against_measurements": {"summary": "The valence offsets were compared with published measurements on 103 pairs, whatever face was measured, and the conduction offsets on 40, many of them derived from measured gaps. They were 0.91 and 0.93 eV off (root mean square). Half of the valence offsets were within 0.38 eV, but 19 missed by over 1 eV, and the worst by 3.9 eV. Sorted afterwards, those with a face that is said to be made neutral by a partly filled plane, or with a warning of a field, did no better than predicting no change, and those with a gap of over 6 eV were about 1.2 eV off. The work and the dipole are unchecked. About a fifth of the library was added after this comparison: most of its magnets, ordered alloys and semimetals, every crystal of over 24 atoms, and those with Pr, Nd or a noble gas.", "properties": {"valence offset": {"bar": "missed, with a mean error in a change of 0.92 eV, against a bar of 0.35 and 1.76 for predicting no change", "least_change_taken_as_resolved": "0.95 eV"}, "conduction offset": {"bar": "missed, with a mean error in a change of 0.70 eV, against a bar of 0.35 and 1.42 for predicting no change", "least_change_taken_as_resolved": "0.95 eV"}}}, "known_limit": "Our DFT code often warns that a k-mesh, which is shifted off Γ, lacks the crystal's symmetry. For 107 bulk crystals with that warning, the HSE06 gaps were within 0.1 eV of VASP's. Its effect on the slabs is untested.", "warnings": ["Nothing tests how far the two crystals would react in time, or whether this interface could be grown. Other faces, endings or oxygen contents can give very different values."], "substrate": {"formula": "BeO", "space_group": "P6_3mc", "lattice_lengths_A": [2.689, 2.689, 4.366], "face": "(11-20)", "cells_in_the_ending": 1, "outer_planes_before_relaxing": "Be₂O₂, Be₂O₂ at 1.3 Å, Be₂O₂ at 2.7 Å", "on_the_relaxed_bare_face": "each element's outermost atom lies at a depth of 0.0 Å for O and 0.2 Å for Be", "hse06_gap_eV": 9.59, "r2scan_rvv10_gap_without_spin_orbit_coupling_eV": 8.51, "spin_orbit_coupling_included": false, "bare_ionisation_energy_eV": 8.54, "bare_electron_affinity_eV": -1.05}, "film": {"formula": "Xe", "space_group": "Fm-3m", "lattice_lengths_A": [6.121, 6.121, 6.121], "face": "(110)", "cells_in_the_ending": 1, "outer_planes_before_relaxing": "Xe, Xe at 2.2 Å", "note": "The lattice lengths are the unstrained crystal's, and the bare levels the strained film's.", "hse06_gap_eV": 6.97, "r2scan_rvv10_gap_without_spin_orbit_coupling_eV": 6.83, "spin_orbit_coupling_included": true, "bare_ionisation_energy_eV": 7.96, "bare_electron_affinity_eV": 0.99}, "fit": "3 cells of Xe(110) on 4 of BeO(11-20), with [1-10] along [0001], in 81.3 Å² and 219 atoms; the film is strained by +1.4% and +0.9% in the plane and −0.4% along its normal", "values": {"valence_offset_eV": 0.52, "conduction_offset_eV": -2.1, "work_of_separation_J_per_m2": 0.13, "shortest_distance_across_A": 3.46, "interface_dipole_eV": -0.06, "alignment": "straddling (type I), with the lower conduction edge in Xe and the higher valence edge in Xe"}, "standard_errors": {}, "definitions": {"valence_offset_eV": "The film's valence edge less the substrate's.", "conduction_offset_eV": "The film's conduction edge less the substrate's.", "work_of_separation_J_per_m2": "The energy to part the interface into two relaxed slabs, with the film still strained.", "shortest_distance_across_A": "The shortest distance between an atom of the substrate and one of the film.", "interface_dipole_eV": "How far joining raises the film's levels against the substrate's, from where a common vacuum level puts them."}, "search": ["the learned potential PET-MAD, with D3's dispersion, relaxed 32 placings, and has a work of separation of 0.10 J/m² for this one", "BeO ends, before relaxing and in one cell of its face, in Be₂O₂, Be₂O₂ at 1.3 Å, Be₂O₂ at 2.7 Å"], "other_endings": [], "bonding": "shortest distance across 3.46 Å (Xe–O, the film's atom first); contacts within 1.17 times their covalent radii and 0.7 Å of both atoms' shortest: none", "structure": {"cell_A": [[4.366, 0.0, 0.0], [0.0, 18.628, 0.0], [0.0, 0.0, 50.4]], "symbols": "Be Be O O Be Be O O Be Be O O Be Be O O Be Be O O Be Be O O Be Be O O Be Be O O Be Be O O Be Be O O Be Be O O Be Be O O Be Be O O Be Be O O Be Be O O Be Be O O Be Be O O Be Be O O Be Be O O Be Be O O Be Be O O Be Be O O Be Be O O Be Be O O Be Be O O Be Be O O Be Be O O Be Be O O Be Be O O Be Be O O Be Be O O Be Be O O Be Be O O Be Be O O Be Be O O Be Be O O Be Be O O Be Be O O Be Be O O Be Be O O Be Be O O Be Be O O Be Be O O Be Be O O Be Be O O Be Be O O Be Be O O Be Be O O Xe Xe Xe Xe Xe Xe Xe Xe Xe Xe Xe Xe Xe Xe Xe Xe Xe Xe Xe Xe Xe Xe Xe Xe Xe Xe Xe", "substrate_atoms": 192, "positions_from_the_learned_potential_A": [[4.26, 0.61, 7.64], [2.07, 4.05, 7.64], [2.76, 0.76, 7.46], [0.57, 3.9, 7.46], [0.0, 3.09, 8.72], [2.19, 1.57, 8.72], [2.72, 3.11, 8.76], [0.54, 1.55, 8.76], [4.36, 0.77, 10.13], [2.18, 3.89, 10.13], [2.72, 0.78, 10.11], [0.53, 3.88, 10.11], [4.37, 3.1, 11.45], [2.18, 1.55, 11.45], [2.72, 3.1, 11.45], [0.53, 1.55, 11.45], [4.37, 0.78, 12.8], [2.18, 3.88, 12.8], [2.72, 0.78, 12.8], [0.53, 3.88, 12.8], [4.37, 3.1, 14.14], [2.18, 1.55, 14.14], [2.72, 3.1, 14.14], [0.53, 1.55, 14.14], [4.37, 0.78, 15.48], [2.18, 3.88, 15.48], [2.72, 0.78, 15.48], [0.53, 3.88, 15.48], [4.37, 3.1, 16.83], [2.18, 1.55, 16.83], [2.72, 3.1, 16.83], [0.53, 1.55, 16.83], [4.37, 0.78, 18.17], [2.18, 3.88, 18.17], [2.72, 0.77, 18.17], [0.54, 3.88, 18.17], [4.36, 3.1, 19.48], [2.18, 1.56, 19.48], [2.72, 3.11, 19.51], [0.53, 1.55, 19.51], [0.0, 0.76, 20.89], [2.19, 3.9, 20.89], [2.72, 0.78, 20.86], [0.54, 3.88, 20.86], [4.25, 2.93, 21.96], [2.07, 1.73, 21.95], [2.75, 3.08, 22.16], [0.57, 1.58, 22.16], [4.26, 5.27, 7.64], [2.07, 8.71, 7.64], [2.76, 5.41, 7.46], [0.57, 8.56, 7.46], [0.0, 7.75, 8.72], [2.19, 6.23, 8.72], [2.72, 7.77, 8.76], [0.54, 6.21, 8.76], [4.36, 5.43, 10.13], [2.18, 8.54, 10.13], [2.72, 5.44, 10.11], [0.53, 8.53, 10.11], [4.37, 7.76, 11.45], [2.18, 6.21, 11.45], [2.72, 7.76, 11.45], [0.53, 6.21, 11.45], [4.37, 5.43, 12.8], [2.18, 8.54, 12.8], [2.72, 5.43, 12.8], [0.53, 8.54, 12.8], [4.37, 7.76, 14.14], [2.18, 6.21, 14.14], [2.72, 7.76, 14.14], [0.53, 6.21, 14.14], [4.37, 5.43, 15.48], [2.18, 8.54, 15.48], [2.72, 5.43, 15.48], [0.53, 8.54, 15.48], [4.37, 7.76, 16.83], [2.18, 6.21, 16.83], [2.72, 7.76, 16.83], [0.53, 6.21, 16.83], [4.36, 5.43, 18.17], [2.18, 8.54, 18.17], [2.72, 5.43, 18.17], [0.54, 8.54, 18.17], [4.36, 7.76, 19.48], [2.18, 6.21, 19.48], [2.72, 7.76, 19.51], [0.53, 6.21, 19.51], [0.0, 5.42, 20.89], [2.19, 8.55, 20.89], [2.72, 5.43, 20.86], [0.54, 8.53, 20.86], [4.25, 7.58, 21.96], [2.07, 6.38, 21.96], [2.75, 7.74, 22.16], [0.57, 6.23, 22.16], [4.26, 9.92, 7.64], [2.07, 13.37, 7.64], [2.76, 10.07, 7.46], [0.57, 13.22, 7.46], [0.0, 12.4, 8.72], [2.19, 10.88, 8.72], [2.72, 12.42, 8.76], [0.54, 10.87, 8.76], [4.36, 10.09, 10.13], [2.18, 13.2, 10.13], [2.72, 10.09, 10.11], [0.53, 13.19, 10.11], [4.37, 12.42, 11.45], [2.18, 10.87, 11.45], [2.72, 12.42, 11.45], [0.53, 10.87, 11.45], [4.37, 10.09, 12.8], [2.18, 13.19, 12.8], [2.72, 10.09, 12.8], [0.53, 13.19, 12.8], [4.37, 12.42, 14.14], [2.18, 10.87, 14.14], [2.72, 12.42, 14.14], [0.53, 10.87, 14.14], [4.37, 10.09, 15.48], [2.18, 13.19, 15.48], [2.72, 10.09, 15.48], [0.53, 13.19, 15.48], [4.37, 12.42, 16.83], [2.18, 10.87, 16.83], [2.72, 12.42, 16.83], [0.53, 10.87, 16.83], [4.36, 10.09, 18.17], [2.18, 13.2, 18.17], [2.72, 10.09, 18.17], [0.54, 13.2, 18.17], [4.36, 12.41, 19.49], [2.18, 10.87, 19.49], [2.72, 12.42, 19.51], [0.53, 10.86, 19.51], [0.0, 10.07, 20.9], [2.19, 13.21, 20.9], [2.72, 10.09, 20.87], [0.54, 13.19, 20.87], [4.25, 12.24, 21.96], [2.07, 11.04, 21.97], [2.75, 12.4, 22.16], [0.57, 10.89, 22.16], [4.26, 14.58, 7.64], [2.07, 18.02, 7.64], [2.76, 14.73, 7.46], [0.57, 17.87, 7.46], [0.0, 17.06, 8.72], [2.19, 15.54, 8.72], [2.72, 17.08, 8.76], [0.54, 15.52, 8.76], [4.36, 14.74, 10.13], [2.18, 17.86, 10.13], [2.72, 14.75, 10.11], [0.53, 17.85, 10.11], [4.37, 17.08, 11.45], [2.18, 15.52, 11.45], [2.72, 17.08, 11.45], [0.53, 15.52, 11.45], [4.37, 14.75, 12.8], [2.18, 17.85, 12.8], [2.72, 14.75, 12.8], [0.53, 17.85, 12.8], [4.37, 17.08, 14.14], [2.18, 15.52, 14.14], [2.72, 17.08, 14.14], [0.53, 15.52, 14.14], [4.37, 14.75, 15.48], [2.18, 17.85, 15.48], [2.72, 14.75, 15.48], [0.53, 17.85, 15.48], [4.37, 17.08, 16.83], [2.18, 15.52, 16.83], [2.72, 17.08, 16.83], [0.53, 15.52, 16.83], [4.37, 14.75, 18.17], [2.18, 17.85, 18.17], [2.72, 14.74, 18.17], [0.54, 17.85, 18.17], [4.36, 17.07, 19.49], [2.18, 15.53, 19.49], [2.72, 17.08, 19.51], [0.54, 15.52, 19.51], [0.0, 14.73, 20.9], [2.19, 17.87, 20.89], [2.72, 14.75, 20.87], [0.54, 17.85, 20.86], [4.26, 16.91, 21.97], [2.07, 15.7, 21.96], [2.76, 17.06, 22.16], [0.57, 15.55, 22.16], [0.84, 7.64, 42.94], [3.02, 4.53, 40.71], [0.83, 7.64, 38.52], [3.02, 4.54, 36.31], [0.83, 7.64, 34.16], [3.02, 4.54, 32.0], [0.84, 7.65, 29.79], [3.02, 4.59, 27.39], [0.88, 7.84, 25.45], [0.84, 1.43, 42.94], [3.02, 16.95, 40.71], [0.83, 1.43, 38.52], [3.02, 16.96, 36.31], [0.83, 1.43, 34.16], [3.02, 16.96, 32.0], [0.84, 1.44, 29.83], [3.02, 16.82, 27.52], [0.82, 1.31, 25.6], [0.84, 13.85, 42.94], [3.02, 10.74, 40.71], [0.83, 13.85, 38.52], [3.02, 10.75, 36.31], [0.83, 13.85, 34.16], [3.02, 10.75, 32.0], [0.83, 13.84, 29.83], [3.04, 10.83, 27.55], [0.86, 13.79, 25.33]], "relaxed_positions_A": [[4.26, 0.61, 7.64], [2.07, 4.05, 7.64], [2.76, 0.76, 7.46], [0.57, 3.9, 7.46], [0.0, 3.09, 8.72], [2.19, 1.57, 8.72], [2.72, 3.11, 8.76], [0.54, 1.55, 8.76], [4.36, 0.77, 10.13], [2.18, 3.89, 10.13], [2.72, 0.78, 10.11], [0.53, 3.88, 10.11], [4.37, 3.1, 11.45], [2.18, 1.55, 11.45], [2.72, 3.1, 11.45], [0.53, 1.55, 11.45], [4.37, 0.78, 12.8], [2.18, 3.88, 12.8], [2.72, 0.78, 12.8], [0.53, 3.88, 12.8], [4.37, 3.1, 14.14], [2.18, 1.55, 14.14], [2.72, 3.1, 14.14], [0.53, 1.55, 14.14], [4.37, 0.78, 15.48], [2.18, 3.88, 15.48], [2.72, 0.78, 15.48], [0.53, 3.88, 15.48], [4.37, 3.1, 16.83], [2.18, 1.55, 16.83], [2.72, 3.1, 16.83], [0.53, 1.55, 16.83], [4.37, 0.78, 18.17], [2.18, 3.88, 18.18], [2.72, 0.77, 18.17], [0.53, 3.88, 18.17], [4.36, 3.1, 19.5], [2.18, 1.56, 19.5], [2.71, 3.11, 19.52], [0.53, 1.55, 19.51], [0.0, 0.76, 20.91], [2.19, 3.9, 20.91], [2.72, 0.78, 20.88], [0.53, 3.88, 20.88], [4.25, 2.94, 22.0], [2.07, 1.72, 22.0], [2.75, 3.08, 22.18], [0.57, 1.58, 22.16], [4.26, 5.27, 7.64], [2.07, 8.71, 7.64], [2.76, 5.41, 7.46], [0.57, 8.56, 7.46], [0.0, 7.75, 8.72], [2.19, 6.23, 8.72], [2.72, 7.77, 8.76], [0.54, 6.21, 8.76], [4.36, 5.43, 10.13], [2.18, 8.54, 10.13], [2.72, 5.44, 10.11], [0.53, 8.53, 10.11], [4.37, 7.76, 11.45], [2.18, 6.21, 11.45], [2.72, 7.76, 11.45], [0.53, 6.21, 11.45], [4.37, 5.43, 12.8], [2.18, 8.54, 12.8], [2.72, 5.43, 12.8], [0.53, 8.54, 12.8], [4.37, 7.76, 14.14], [2.18, 6.21, 14.14], [2.72, 7.76, 14.14], [0.53, 6.21, 14.14], [4.37, 5.43, 15.48], [2.18, 8.54, 15.48], [2.72, 5.43, 15.48], [0.53, 8.54, 15.48], [4.37, 7.76, 16.83], [2.18, 6.21, 16.83], [2.72, 7.76, 16.83], [0.53, 6.21, 16.83], [4.37, 5.43, 18.18], [2.18, 8.54, 18.18], [2.72, 5.43, 18.17], [0.53, 8.54, 18.17], [4.36, 7.76, 19.5], [2.18, 6.21, 19.5], [2.71, 7.77, 19.52], [0.53, 6.21, 19.51], [0.0, 5.42, 20.91], [2.19, 8.55, 20.92], [2.72, 5.43, 20.88], [0.54, 8.53, 20.89], [4.26, 7.59, 22.01], [2.07, 6.37, 22.0], [2.75, 7.73, 22.18], [0.57, 6.23, 22.17], [4.26, 9.92, 7.64], [2.07, 13.37, 7.64], [2.76, 10.07, 7.46], [0.57, 13.22, 7.46], [0.0, 12.4, 8.72], [2.19, 10.88, 8.72], [2.72, 12.42, 8.76], [0.54, 10.87, 8.76], [4.36, 10.09, 10.13], [2.18, 13.2, 10.13], [2.72, 10.09, 10.11], [0.53, 13.19, 10.11], [4.37, 12.42, 11.45], [2.18, 10.87, 11.45], [2.72, 12.42, 11.45], [0.53, 10.87, 11.45], [4.37, 10.09, 12.8], [2.18, 13.19, 12.8], [2.72, 10.09, 12.8], [0.53, 13.19, 12.8], [4.37, 12.42, 14.14], [2.18, 10.87, 14.14], [2.72, 12.42, 14.14], [0.53, 10.87, 14.14], [4.37, 10.09, 15.48], [2.18, 13.19, 15.48], [2.72, 10.09, 15.48], [0.53, 13.19, 15.48], [4.37, 12.42, 16.83], [2.18, 10.87, 16.83], [2.72, 12.42, 16.83], [0.53, 10.87, 16.83], [4.37, 10.09, 18.18], [2.18, 13.19, 18.18], [2.72, 10.09, 18.17], [0.53, 13.19, 18.18], [4.37, 12.42, 19.51], [2.18, 10.87, 19.5], [2.71, 12.42, 19.52], [0.53, 10.86, 19.52], [0.0, 10.07, 20.92], [2.19, 13.21, 20.92], [2.72, 10.09, 20.88], [0.54, 13.19, 20.89], [4.26, 12.26, 22.02], [2.07, 11.03, 22.0], [2.75, 12.39, 22.18], [0.57, 10.89, 22.18], [4.26, 14.58, 7.64], [2.07, 18.02, 7.64], [2.76, 14.73, 7.46], [0.57, 17.87, 7.46], [0.0, 17.06, 8.72], [2.19, 15.54, 8.72], [2.72, 17.08, 8.76], [0.54, 15.52, 8.76], [4.36, 14.74, 10.13], [2.18, 17.86, 10.13], [2.72, 14.75, 10.11], [0.53, 17.85, 10.11], [4.37, 17.08, 11.45], [2.18, 15.52, 11.45], [2.72, 17.08, 11.45], [0.53, 15.52, 11.45], [4.37, 14.75, 12.8], [2.18, 17.85, 12.8], [2.72, 14.75, 12.8], [0.53, 17.85, 12.8], [4.37, 17.08, 14.14], [2.18, 15.52, 14.14], [2.72, 17.08, 14.14], [0.53, 15.52, 14.14], [4.37, 14.75, 15.48], [2.18, 17.85, 15.48], [2.72, 14.75, 15.48], [0.53, 17.85, 15.48], [4.37, 17.08, 16.83], [2.18, 15.52, 16.83], [2.72, 17.08, 16.83], [0.53, 15.52, 16.83], [4.37, 14.75, 18.18], [2.18, 17.85, 18.18], [2.72, 14.75, 18.17], [0.53, 17.85, 18.17], [4.36, 17.07, 19.5], [2.18, 15.52, 19.5], [2.71, 17.08, 19.52], [0.53, 15.52, 19.52], [0.0, 14.73, 20.92], [2.19, 17.87, 20.91], [2.72, 14.75, 20.88], [0.53, 17.85, 20.88], [4.25, 16.92, 22.0], [2.07, 15.69, 22.0], [2.75, 17.06, 22.18], [0.57, 15.56, 22.17], [0.83, 7.64, 42.81], [3.02, 4.54, 40.58], [0.82, 7.65, 38.39], [3.01, 4.54, 36.18], [0.83, 7.65, 34.03], [3.01, 4.54, 31.87], [0.82, 7.65, 29.71], [3.01, 4.61, 27.41], [0.8, 7.93, 25.37], [0.83, 1.43, 42.81], [3.02, 16.95, 40.58], [0.82, 1.44, 38.39], [3.01, 16.96, 36.18], [0.83, 1.44, 34.03], [3.01, 16.96, 31.87], [0.84, 1.45, 29.77], [3.03, 16.8, 27.5], [0.86, 1.32, 25.6], [0.83, 13.85, 42.81], [3.02, 10.74, 40.58], [0.82, 13.86, 38.39], [3.01, 10.75, 36.18], [0.83, 13.86, 34.03], [3.01, 10.75, 31.87], [0.84, 13.85, 29.73], [3.0, 10.82, 27.59], [0.77, 13.64, 25.17]], "largest_force_eV_per_A": 0.043}, "run_times": ["structure search with the learned potential PET-MAD and D3 (219 atoms): 537 s on 16 vCPUs (AMD EPYC).", "r²SCAN+rVV10 potentials and edges of a bulk crystal in our DFT code, 2 runs (1 to 4 atoms): 3 to 4 s each on 16 vCPUs (AMD EPYC).", "HSE06 band edges of a bulk crystal in our DFT code, 2 runs (1 to 4 atoms): 4 to 6 s each on 16 vCPUs (AMD EPYC).", "r²SCAN+rVV10 relaxation of a slab in our DFT code, 3 runs (27 to 219 atoms): 29 to 716 s each on 16 vCPUs (Intel Xeon).", "r²SCAN+rVV10 single point of a slab in our DFT code, 3 runs (27 to 219 atoms): 49 to 526 s each on 16 vCPUs (Intel Xeon)."]}